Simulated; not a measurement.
{"property": "nucleation of a metal on a surface: a small cluster, flat against heaped", "metal": "Ta", "atoms": 4, "substrate": "Mo(110)", "series": ["Ta clusters on Mo(110), by the number of atoms", "Clusters of 4 atoms on Mo(110), by the metal", "Clusters of 4 Ta atoms, by the substrate"], "slab": "The slab was cut from the bulk crystal, and its lowest 48 atoms are held. Its cell has 96 atoms.", "method": "Plane-wave PAW DFT, with a dipole correction, a 3×3 k-mesh and 0.15 eV of Gaussian smearing, from which the energies are extrapolated to none. r²SCAN+rVV10 (cutoff 450 eV) chose the structures. RPBE (420 eV) and PBEsol (420 eV) relaxed those again wherever they give a value, with no wider search. Each of these has its own lattice constant. In the DFT code each final energy had a search for lower electronic states with collinear spins, which doesn't try every magnetic order. There is no spin–orbit, zero-point or thermal term, and no vibrations were calculated. The free atom is in each method's lowest state, which needn't be the real atom's.", "search": "The learned potentials PET-MAD-S v1.6.0 and PET-OMat-S v1.0.0 (with D3) relaxed 200 random, grown and altered starts, and any that split or came within 4.3 Å of its periodic image was dropped. r²SCAN+rVV10 at 450 eV on a 2×2 k-mesh shifted off Γ began to relax 7 of their low structures, and went on with 2, of which 2 had the full settings. A potential also chose some of the relaxations' steps, but every structure here ends on DFT's own forces (at most 0.06 eV/Å, or 0.08 in the other relaxed methods).", "definitions": "A cluster is heaped if an atom sits on top of others, or stands over 1.2 Å above one and clearly further from the slab, so an upright one counts. Any other is called flat, and can be tilted, puckered or even three-dimensional. Either may be a saddle. One under which a bond of the slab has parted counts apart, as reacted. Reactions, alloying and defects weren't searched for. But for their difference, the energies are of the lower of flat and heaped, and a positive binding is a gain.", "known_errors": "This method missed our own marks against measurements. In r²SCAN+rVV10, dimers' binding on metals had a median error of 47% (0.09 eV; always guessing the measured median gives 34%), too strong in 6 of 14, with the right sign in 10 of 11 changes over 0.1 eV. Lone atoms' binding, nearly all on metals, had a median error of 26% (0.53 eV; always guessing the measured median gives 15%), too strong in 21 of 26, with the right sign in 48 of 62 changes over 0.1 eV. Whether the flat cluster of six is the lower gave the observed wetting in 50 of 59 pairs, and wrongly said 'wets' in 9 and 'does not wet' in 0, while guessing that metals alone are wetted gets 50. No nitride, silica or passivated face was among these. A search of twice the effort from another seed, on 25 random pairs of this sort, ended over 0.1 eV lower for 8 of 129 structures and as much higher for 1 (by at most 1.2 eV, or 11% of that one's binding against free atoms). It found 6 forms that the first hadn't, and missed 3. With a denser mesh (and a metal one layer thicker) or a wider sheet, the binding per atom of 12 clusters of four against free atoms moved by at most 0.09 eV (2%). Heaped less flat moved by at most 0.11 eV (10% of its mean size), but for one case whose new search missed the lowest heap, by 2.0 eV.", "energies_eV": {"heaped less flat, for the whole cluster (positive if flat is lower)": {"r²SCAN+rVV10": 3.01, "RPBE": 2.69, "PBEsol": 2.98}, "binding per atom, against lone adatoms": {"r²SCAN+rVV10": 0.65, "RPBE": 0.58, "PBEsol": 0.69}, "binding of the last atom, against a lone adatom": {"r²SCAN+rVV10": 1.1, "RPBE": 1.01, "PBEsol": 1.18}, "energy per atom over the bulk metal": {"r²SCAN+rVV10": 0.58, "RPBE": 0.48, "PBEsol": 0.54}, "binding per atom, against free atoms": {"r²SCAN+rVV10": 7.73, "RPBE": 7.0, "PBEsol": 8.4}, "binding against two clusters, of 2 and 2 atoms": {"r²SCAN+rVV10": 1.45, "RPBE": 1.27, "PBEsol": 1.47}}, "agreement_on_the_sign": {"heaped less flat, for the whole cluster (positive if flat is lower)": "all 3 methods agree", "binding per atom, against lone adatoms": "all 3 methods agree"}, "structures_in_r²SCAN+rVV10": {"surface_cell_ang": [[10.89, -7.7], [7.26, 10.27]], "flat": {"shape": "planar", "raised_atoms": 0, "distances_between_neighbours_ang": [2.74, 2.74, 2.74, 2.74, 2.99], "each_atom's_nearest_in_the_slab_ang": ["Mo 2.53, Mo 2.53", "Mo 2.56, Mo 2.67", "Mo 2.53, Mo 2.53", "Mo 2.56, Mo 2.67"], "heights_over_the_clean_slab's_highest_atom_but_H_ang": [2.06, 2.12, 2.06, 2.12], "largest_move_of_a_slab_atom_but_H_ang": 0.1, "bader_charge_e": 0.61, "atoms'_Hirshfeld_moments_muB": [0.0, 0.0, 0.0, 0.0], "moment_of_the_cell_muB": 0.0, "work_function_eV": 3.98, "binding_within_the_cluster_lifted_off_and_frozen_eV": 12.0, "binding_of_that_frozen_cluster_to_the_slab_eV": 18.91, "distance_to_its_periodic_image_ang": 8.7, "atoms_from_its_middle_ang": ["Ta 1.88 -1.33 -0.03", "Ta -0.86 -1.22 0.03", "Ta -1.88 1.33 -0.03", "Ta 0.86 1.22 0.03"], "nearest_slab_atoms_ang": ["Mo -2.74 0.00 -2.00", "Mo 2.74 0.00 -2.00", "Mo 0.92 -2.58 -2.00", "Mo -0.92 2.58 -2.00", "Mo 0.00 0.00 -2.05", "Mo -1.82 -2.57 -2.07", "Mo 1.82 2.57 -2.07", "Mo -3.71 2.62 -2.06", "Mo 3.71 -2.62 -2.06"]}, "heaped": {"shape": "three-dimensional", "raised_atoms": 1, "distances_between_neighbours_ang": [2.56, 2.56, 2.61, 2.89, 2.89, 2.98], "each_atom's_nearest_in_the_slab_ang": ["Mo 2.56, Mo 2.69", "Mo 2.56, Mo 2.69", "Mo 2.63, Mo 2.63, Mo 2.88", "Mo 4.12"], "heights_over_the_clean_slab's_highest_atom_but_H_ang": [2.1, 2.1, 2.16, 4.07], "largest_move_of_a_slab_atom_but_H_ang": 0.1, "bader_charge_e": 0.8, "atoms'_Hirshfeld_moments_muB": [0.1, 0.1, 0.1, 1.1], "moment_of_the_cell_muB": 1.6, "work_function_eV": 4.06, "binding_within_the_cluster_lifted_off_and_frozen_eV": 14.24, "binding_of_that_frozen_cluster_to_the_slab_eV": 13.66, "distance_to_its_periodic_image_ang": 9.6, "atoms_from_its_middle_ang": ["Ta -1.51 -0.76 -0.51", "Ta 0.22 1.67 -0.51", "Ta 1.37 -0.97 -0.45", "Ta -0.08 0.06 1.46"], "nearest_slab_atoms_ang": ["Mo -0.70 0.50 -2.58", "Mo 0.19 -2.10 -2.51", "Mo 2.04 0.52 -2.51", "Mo 1.13 3.09 -2.61", "Mo -2.53 -2.09 -2.61", "Mo 2.96 -2.09 -2.57", "Mo -1.61 3.07 -2.55", "Mo -3.43 0.50 -2.55"]}}, "lone_adatom": {"binding_against_the_free_atom_eV": {"r²SCAN+rVV10": 7.08, "RPBE": 6.41, "PBEsol": 7.71}, "in_r²SCAN+rVV10": {"each_atom's_nearest_in_the_slab_ang": ["Mo 2.48, Mo 2.48, Mo 2.81, Mo 2.81"], "heights_over_the_clean_slab's_highest_atom_but_H_ang": [1.88], "largest_move_of_a_slab_atom_but_H_ang": 0.12, "bader_charge_e": 0.25, "atoms'_Hirshfeld_moments_muB": [0.0], "moment_of_the_cell_muB": 0.0, "work_function_eV": 4.4}}, "free_atom's_unpaired_electrons": {"r²SCAN+rVV10": 3.0, "RPBE": 3.0, "PBEsol": 3.0}, "bulk_metal_cohesive_energy_eV": {"r²SCAN+rVV10": 8.31, "RPBE": 7.48, "PBEsol": 8.93}, "clean_slab_in_r²SCAN+rVV10": {"work_function_eV": 4.75}, "other_runs": "Those of the lone adatom, the clean slab and the other references are in this pair's record of two atoms, and each smaller cluster's in its own.", "run_times": ["search for a cluster's structures on the learned potential PET-MAD-S v1.6.0 (100 atoms): 378 s on 8 vCPUs (AMD EPYC).", "search for a cluster's structures on the learned potential PET-OMat-S v1.0.0 (100 atoms): 234 s on 8 vCPUs (Intel Xeon).", "r²SCAN+rVV10 points of a first look at a cluster (first steps chosen on PET-MAD-S v1.6.0, corrected to them), in the DFT code, 6 runs (100 atoms): 268 to 555 s each on 8 vCPUs (AMD EPYC, AMD EPYC 9755).", "r²SCAN+rVV10 points of a first look at a cluster (first steps chosen on PET-OMat-S v1.0.0, corrected to them), in the DFT code (100 atoms): 638 s on 8 vCPUs (Intel Xeon).", "r²SCAN+rVV10 points that relax a cluster (first steps chosen on PET-MAD-S v1.6.0, corrected to them), in the DFT code (100 atoms): 443 s on 8 vCPUs (AMD EPYC).", "r²SCAN+rVV10 points that relax a cluster, with the search for lower states (first steps chosen on PET-OMat-S v1.0.0, corrected to them), in the DFT code (100 atoms): 616 s on 32 vCPUs (AMD EPYC).", "r²SCAN+rVV10 points that relax a cluster, with the search for lower states (first steps chosen on PET-MAD-S v1.6.0, corrected to them), in the DFT code (100 atoms): 4,082 s on 32 vCPUs (AMD EPYC 9755).", "RPBE points that relax a cluster, with the search for lower states (first steps chosen on PET-OMat-S v1.0.0, corrected to them), in the DFT code (100 atoms): 769 s on 32 vCPUs (AMD EPYC 9755).", "PBEsol points that relax a cluster, with the search for lower states (first steps chosen on PET-OMat-S v1.0.0, corrected to them), in the DFT code (100 atoms): 1,270 s on 32 vCPUs (Intel Xeon).", "r²SCAN+rVV10 single points of a cluster lifted off its slab, with the search for lower states, in the DFT code, 2 runs (4 atoms): 309 to 607 s each on 8 vCPUs (AMD EPYC 9755).", "RPBE points that relax a cluster, with the search for lower states (first steps chosen on PET-MAD-S v1.6.0, corrected to them), in the DFT code (100 atoms): 1,230 s on 32 vCPUs (AMD EPYC).", "PBEsol points that relax a cluster, with the search for lower states (first steps chosen on PET-MAD-S v1.6.0, corrected to them), in the DFT code (100 atoms): 1,133 s on 32 vCPUs (AMD EPYC 9755)."]}